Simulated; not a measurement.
{"formula": "Ba2Al6O11", "space_group": "Pnnm", "property": "Bader charges", "method": {"name": "r²SCAN, with Bader's analysis of the density", "program": "our DFT code", "known_error": "In our tests on over 100 crystals, our DFT code's and VASP's mean charges of an element differed by 0.01 e in the median, and by about 0.3 e at most, in perchlorates, where our DFT code's match a calculation with all the electrons."}, "notes": ["A Bader charge is not an oxidation state: in a salt it's usually smaller, and in an alloy it also counts how the atoms share the space.", "Our own script averages the atoms' charges, and gives any maximum of the density on a bond between two like atoms of a non-metal or metalloid to those atoms.", "The remaining notes are on the crystal's structure and ground state.", "The gap in r²SCAN is typically 20 to 30% too narrow, by our tests."], "structure": {"cell": {"a": 4.923, "b": 22.766, "c": 8.483}, "sites": [["Ba", "4g", 0.0305, 0.1558, 0], ["Ba", "4g", 0.3936, 0.6386, 0], ["Al", "2a", 0, 0, 0], ["Al", "2c", 0, 0.5, 0], ["Al", "4e", 0, 0, 0.3327], ["Al", "8h", 0.011, 0.4274, 0.3194], ["Al", "8h", 0.1129, 0.2869, 0.2039], ["O", "4g", 0.0649, 0.2953, 0], ["O", "4g", 0.3274, 0.4579, 0], ["O", "4g", 0.3338, 0.0565, 0], ["O", "8h", 0.011, 0.3501, 0.3058], ["O", "8h", 0.0365, 0.7792, 0.2644], ["O", "8h", 0.1519, 0.9538, 0.1626], ["O", "8h", 0.1763, 0.5461, 0.1601]], "relaxed_in": "r²SCAN", "starting_structure": "a guess, made by putting other elements into another crystal's structure, and relaxing or resizing it with learned potentials"}, "values": {"mean_charges_e": {"Ba": 1.62, "Al": 2.57, "O": -1.7}, "mean_basin_volumes_Å3": {"Ba": 23.9, "Al": 3.4, "O": 15.4}}, "ground_state": {"method": "r²SCAN", "program": "our DFT code", "energy_above_hull_meV_per_atom": 0, "magnetic_order": "none"}, "run_times": {"this_property": ["Our DFT code, r²SCAN single point with Bader charges (76 atoms, 48 k-points): 41 s on 16 vCPUs (AMD EPYC)."]}}